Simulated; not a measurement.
{"property": "nucleation of a metal on a surface: a small cluster, flat against heaped", "metal": "Rh", "atoms": 6, "substrate": "bare RuAl(110)", "series": ["Rh clusters on bare RuAl(110), by the number of atoms", "Clusters of 6 atoms on bare RuAl(110), by the metal", "Clusters of 6 Rh atoms, by the substrate"], "slab": "The slab was cut from the bulk crystal, with 4 atomic layers. The lowest 2 are held at the bulk's places. Its cell has 64 atoms. In r²SCAN+rVV10 this slab is slightly lower with weak magnetic moments, which may be an artefact of the functional.", "method": "Plane-wave PAW DFT, with a dipole correction, a 3×3 k-mesh and 0.15 eV of Gaussian smearing, from which the energies are extrapolated to none. PBEsol (cutoff 420 eV) chose the structures. r²SCAN+rVV10 (450 eV) and RPBE (420 eV) relaxed those again wherever they give a value, with no wider search. All are on r²SCAN+rVV10's lattice. In the DFT code each final energy had a search for lower electronic states with collinear spins, which doesn't try every magnetic order. There is no spin–orbit, zero-point or thermal term, and no vibrations were calculated. The free atom is in each method's lowest state, which needn't be the real atom's.", "search": "The learned potentials PET-MAD-S v1.6.0 and PET-OMat-S v1.0.0 (with D3) and a third one relaxed 490 random, grown and altered starts, and any that split or came within 4.3 Å of its periodic image was dropped. PBEsol at 420 eV on a 2×2 k-mesh shifted off Γ began to relax 23 of their low structures, and went on with 8, of which 4 had the full settings. A potential also chose some of the relaxations' steps, but every structure here ends on DFT's own forces (at most 0.06 eV/Å, or 0.08 in the other relaxed methods). In r²SCAN+rVV10 the lone adatom is a lower one, at another site or spin than the one that is printed, from a separate search for its diffusion in the same cell. The clusters had no such search, so that is left out of the agreement on the binding's sign.", "definitions": "A cluster is heaped if an atom sits on top of others, or stands over 1.2 Å above one and clearly further from the slab, so an upright one counts. Any other is called flat, and can be tilted, puckered or even three-dimensional. Either may be a saddle. One under which a bond of the slab has parted counts apart, as reacted. Reactions, alloying and defects weren't searched for. But for their difference, the energies are of the lower of flat and heaped, and a positive binding is a gain.", "known_errors": "This method missed our own marks against measurements. In r²SCAN+rVV10, dimers' binding on metals had a median error of 47% (0.09 eV; always guessing the measured median gives 34%), too strong in 6 of 14, with the right sign in 10 of 11 changes over 0.1 eV. Lone atoms' binding, nearly all on metals, had a median error of 26% (0.53 eV; always guessing the measured median gives 15%), too strong in 21 of 26, with the right sign in 48 of 62 changes over 0.1 eV. Whether the flat cluster of six is the lower gave the observed wetting in 50 of 59 pairs, and wrongly said 'wets' in 9 and 'does not wet' in 0, while guessing that metals alone are wetted gets 50. No nitride, silica or passivated face was among these. A search of twice the effort from another seed, on 25 random pairs of this sort, ended over 0.1 eV lower for 8 of 129 structures and as much higher for 1 (by at most 1.2 eV, or 11% of that one's binding against free atoms). It found 6 forms that the first hadn't, and missed 3. With a denser mesh (and a metal one layer thicker) or a wider sheet, the binding per atom of 12 clusters of four against free atoms moved by at most 0.09 eV (2%). Heaped less flat moved by at most 0.11 eV (10% of its mean size), but for one case whose new search missed the lowest heap, by 2.0 eV.", "doubts": ["Some of these results are doubtful; see the notes after them."], "energies_eV": {"heaped less flat, for the whole cluster (positive if flat is lower)": {"PBEsol": 1.17, "r²SCAN+rVV10": 1.23, "RPBE": 1.1}, "binding per atom, against lone adatoms": {"PBEsol": 0.45, "r²SCAN+rVV10": 0.36, "RPBE": 0.35}, "binding of the last atom, against a lone adatom": {"PBEsol": 0.76, "r²SCAN+rVV10": 0.78, "RPBE": 0.54}, "energy per atom over the bulk metal": {"PBEsol": 0.51, "r²SCAN+rVV10": 0.47, "RPBE": 0.31}, "binding per atom, against free atoms": {"PBEsol": 6.16, "r²SCAN+rVV10": 5.31, "RPBE": 4.68}, "binding against two clusters, of 4 and 2 atoms": {"PBEsol": 1.16, "r²SCAN+rVV10": 1.1, "RPBE": 0.86}, "binding against two clusters, of 3 and 3 atoms": {"PBEsol": 0.54, "r²SCAN+rVV10": 0.67, "RPBE": 0.39}}, "agreement_on_the_sign": {"heaped less flat, for the whole cluster (positive if flat is lower)": "all 3 methods agree", "binding per atom, against lone adatoms": "all 2 methods agree"}, "structures_in_PBEsol": {"surface_cell_ang": [[11.91, 0.0], [-5.95, 8.42]], "flat": {"shape": "planar", "raised_atoms": 0, "distances_between_neighbours_ang": [2.56, 2.56, 2.58, 2.61, 2.61, 2.63, 2.63, 2.9, 2.9], "each_atom's_nearest_in_the_slab_ang": ["Ru 2.49, Ru 2.55, Al 2.64", "Ru 2.49, Ru 2.54, Al 2.65", "Al 2.49, Al 2.49, Ru 2.51", "Al 2.40, Al 2.45, Ru 2.59", "Al 2.43, Al 2.43, Ru 2.68, Ru 2.71", "Al 2.40, Al 2.45, Ru 2.59"], "heights_over_the_clean_slab's_highest_atom_but_H_ang": [1.87, 1.88, 1.9, 1.78, 1.8, 1.78], "largest_move_of_a_slab_atom_but_H_ang": 0.32, "bader_charge_e": -3.43, "atoms'_Hirshfeld_moments_muB": [0.0, 0.0, 0.0, 0.0, 0.0, 0.0], "moment_of_the_cell_muB": 0.0, "work_function_eV": 4.65, "binding_within_the_cluster_lifted_off_and_frozen_eV": 17.25, "binding_of_that_frozen_cluster_to_the_slab_eV": 19.73, "distance_to_its_periodic_image_ang": 5.1, "atoms_from_its_middle_ang": ["Rh 1.29 -0.66 0.04", "Rh -1.29 -0.66 0.04", "Rh 0.00 1.61 0.06", "Rh 2.89 1.33 -0.06", "Rh 0.00 -2.95 -0.03", "Rh -2.89 1.33 -0.05"], "nearest_slab_atoms_ang": ["Al -1.40 1.10 -1.93", "Al 1.40 1.10 -1.93", "Al 1.76 -3.04 -1.70", "Al -1.76 -3.05 -1.70", "Al 4.55 1.29 -1.85", "Al -4.56 1.28 -1.85", "Ru 0.00 -1.13 -2.04", "Ru 0.00 3.30 -1.79", "Ru -3.08 -0.84 -1.76", "Ru 3.09 -0.84 -1.75", "Ru -2.83 3.25 -1.79", "Ru 2.82 3.25 -1.80", "Ru 0.00 -4.96 -1.81"]}, "heaped": {"shape": "three-dimensional", "raised_atoms": 1, "distances_between_neighbours_ang": [2.46, 2.46, 2.52, 2.52, 2.56, 2.56, 2.64, 2.64, 2.65, 3.19], "each_atom's_nearest_in_the_slab_ang": ["Al 2.40, Ru 2.52, Ru 2.55", "Al 3.61", "Al 2.39, Ru 2.52, Ru 2.55", "Ru 2.44, Al 2.51, Ru 2.56", "Ru 2.44, Al 2.51, Ru 2.56", "Al 2.42, Al 2.55, Ru 2.77, Ru 2.77"], "heights_over_the_clean_slab's_highest_atom_but_H_ang": [1.82, 3.42, 1.82, 1.85, 1.85, 1.89], "largest_move_of_a_slab_atom_but_H_ang": 0.19, "bader_charge_e": -2.28, "atoms'_Hirshfeld_moments_muB": [0.0, 0.3, 0.0, 0.1, 0.1, 0.0], "moment_of_the_cell_muB": 0.7, "work_function_eV": 4.6, "binding_within_the_cluster_lifted_off_and_frozen_eV": 19.63, "binding_of_that_frozen_cluster_to_the_slab_eV": 16.19, "distance_to_its_periodic_image_ang": 6.4, "atoms_from_its_middle_ang": ["Rh -1.86 1.33 -0.29", "Rh -0.22 0.00 1.31", "Rh -1.86 -1.33 -0.29", "Rh 0.68 1.66 -0.26", "Rh 0.68 -1.66 -0.26", "Rh 2.58 0.00 -0.22"], "nearest_slab_atoms_ang": ["Al -2.06 0.00 -2.27", "Al 4.04 0.00 -2.14", "Ru -0.59 -2.25 -2.26", "Ru -0.59 2.25 -2.26", "Al 0.88 0.00 -2.12", "Ru -3.52 -2.12 -2.05", "Ru -3.52 2.12 -2.05", "Ru 2.45 2.08 -2.05", "Ru 2.45 -2.08 -2.05", "Al 1.00 4.21 -2.00", "Al 1.00 -4.21 -2.00"]}}, "lone_adatom": {"binding_against_the_free_atom_eV": {"PBEsol": 5.72, "r²SCAN+rVV10": 4.95, "RPBE": 4.33}, "in_PBEsol": {"each_atom's_nearest_in_the_slab_ang": ["Ru 2.39, Ru 2.39, Al 2.62, Al 2.62"], "heights_over_the_clean_slab's_highest_atom_but_H_ang": [1.69], "largest_move_of_a_slab_atom_but_H_ang": 0.16, "bader_charge_e": -0.72, "atoms'_Hirshfeld_moments_muB": [0.0], "moment_of_the_cell_muB": 0.0, "work_function_eV": 4.55}}, "free_atom's_unpaired_electrons": {"PBEsol": 3.0, "r²SCAN+rVV10": 3.0, "RPBE": 3.0}, "bulk_metal_cohesive_energy_eV": {"PBEsol": 6.68, "r²SCAN+rVV10": 5.79, "RPBE": 4.99}, "clean_slab_in_PBEsol": {"work_function_eV": 4.78}, "other_runs": "Those of the lone adatom, the clean slab and the other references are in this pair's record of two atoms, and each smaller cluster's in its own.", "notes_on_the_results": {"doubts": ["With 4, 5 and 6 Rh a learned potential gave a lower structure that came too near its periodic image, such as an endless chain, so a larger cell may hold a lower and longer shape.", "The program questioned the state or energy of the flat cluster of 5 in r²SCAN+rVV10 (unconfirmed_state) and the clean slab in r²SCAN+rVV10 (lower_energy_magnetic_state).", "The clean slab is magnetic in r²SCAN+rVV10, which may be an artefact, and the energies there include whatever of that magnetism the metal quenches."]}, "run_times": ["relaxations with a learned potential, and not DFT, 5 runs (70 atoms): 1 to 30 s each on one shared H100.", "search for a cluster's structures on the learned potential PET-MAD-S v1.6.0 (70 atoms): 265 s on 8 vCPUs (Intel Xeon).", "search for a cluster's structures on the learned potential PET-OMat-S v1.0.0 (70 atoms): 213 s on 8 vCPUs (Intel Xeon).", "PBEsol points of a first look at a cluster, in the DFT code, 10 runs (70 atoms): 93 to 172 s each on 8 vCPUs (AMD EPYC, Intel Xeon).", "PBEsol points of a first look at a cluster (first steps chosen on PET-OMat-S v1.0.0, corrected to them), in the DFT code, 5 runs (70 atoms): 100 to 348 s each on 8 vCPUs (AMD EPYC, Intel Xeon).", "PBEsol points of a first look at a cluster (first steps chosen on PET-MAD-S v1.6.0, corrected to them), in the DFT code, 8 runs (70 atoms): 75 to 337 s each on 8 vCPUs (AMD EPYC, Intel Xeon).", "PBEsol points that relax a cluster (first steps chosen on PET-MAD-S v1.6.0, corrected to them), in the DFT code, 2 runs (70 atoms): 53 to 58 s each on 8 vCPUs (AMD EPYC, Intel Xeon).", "PBEsol points that relax a cluster, with the search for lower states (first steps chosen on PET-OMat-S v1.0.0, corrected to them), in the DFT code, 3 runs (70 atoms): 146 to 252 s each on 16 vCPUs (AMD EPYC).", "PBEsol points that relax a cluster, with the search for lower states, in the DFT code (70 atoms): 297 s on 16 vCPUs (AMD EPYC).", "r²SCAN+rVV10 points that relax a cluster, with the search for lower states (first steps chosen on PET-OMat-S v1.0.0, corrected to them), in the DFT code, 2 runs (70 atoms): 773 to 2,218 s each on 16 vCPUs (Intel Xeon).", "RPBE points that relax a cluster, with the search for lower states (first steps chosen on PET-OMat-S v1.0.0, corrected to them), in the DFT code, 2 runs (70 atoms): 223 to 864 s each on 16 vCPUs (AMD EPYC).", "PBEsol single points of a cluster lifted off its slab, with the search for lower states, in the DFT code, 2 runs (6 atoms): 180 to 242 s each on 8 vCPUs (Intel Xeon)."]}